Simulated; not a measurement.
{"material": "Pnma PtGe(001) on P2₁3 ZrOS(100)", "family": "metals on semiconductors and insulators", "design": {"substrate": "ZrOS", "film": "PtGe", "fit": 1}, "method": "One abrupt interface between two stoichiometric slabs in vacuum, at 0 K, with the film strained to the substrate. Indices are on the axes of each space group's standard setting. Each crystal was relaxed beforehand in r²SCAN+rVV10 in VASP. The learned potential PET-MAD ranked its faces and endings, and with D3 chose the arrangement, and but for magnetic metals and some other magnets set the film's thinning and inner displacements and each slab's far face, which DFT holds as they are. r²SCAN+rVV10 in our DFT code (PAW, 480 eV, dipole correction) relaxed up to 6 Å on each side of the interface, and the same atoms of each slab alone, for up to three pairs of endings. The values are those of the pair with the highest work of separation less the cost of its two cuts, which is the potential's less what the bare slabs gain in DFT. Band edges are those of the unstrained bulk crystals in HSE06, plus any spin–orbit shift from r²SCAN in VASP, lined up by the atoms' potentials in each slab's middle, and followed to the interface along any field there.", "check_against_measurements": {"summary": "The barriers were compared with published measurements on 249 pairs, whatever face was measured and with a pair's two barriers related by its measured gap, and were 0.45 eV off for electrons and 0.53 for holes (root mean square), with the largest misses on wide gaps. Their differences between two substrates under one metal beat predicting none, though for electrons only narrowly without the gaps of over 5 eV, but those between two metals on one substrate didn't: they were 0.44 eV off against 0.38, though 70% of those measured at 0.2 eV or more had the right sign. The works were compared with those of 62 pairs, mostly from liquid drops on ceramics or glass and then raised by 28% (the median by which the solid metals' calculated surface energies exceed their liquids' measured surface tensions), and were 0.76 J/m² too high on average, most of all on nitrides, SiC and diamond, and their differences were worse than predicting none (1.04 against 0.54 J/m²). The dipole is unchecked. Where two metals' barriers were calculated to differ by 0.65 eV or more, the measured difference was typically a third of that, so a ranking of metals is the calculation's, and may not hold in real contacts. The 25 electron barriers that were calculated at 0.6 eV or less, with 1.5 eV or more for holes, were 0.5 eV too low on average. About a fifth of the library was added after this comparison: most of its magnets, ordered alloys and semimetals, every crystal of over 24 atoms, and those with Pr, Nd or a noble gas. Eleven electron barriers with those metals, seven of them Cr's, were then 0.77 eV off, or 0.43 without Cr on BN, which was 2.2 eV too low. Three more were stopped unfinished.", "properties": {"electron barrier": {"bar": "missed, with an error in a change of substrate of 0.63 eV, against a bar of 0.40 and 1.31 for predicting no change", "least_change_taken_as_resolved": "0.65 eV"}, "hole barrier": {"bar": "missed, with an error in a change of substrate of 0.80 eV, against a bar of 0.40 and 1.71 for predicting no change", "least_change_taken_as_resolved": "0.8 eV"}}, "failed": {"a barrier's change between two metals on one substrate": "an error of 0.44 eV, against a bar of 0.40 and 0.38 for predicting no change", "work of separation": "an error in a change of 1.04 J/m², against a bar of 0.45 and 0.54 for predicting no change"}}, "known_limit": "Against measurements of liquid metals on crystals with a gap, this method's works of separation did worse than predicting no change. They are those of ideal, clean faces, and can be many times the measured ones, above all on diamond, SiC and nitrides.", "warnings": ["Nothing tests how far the two crystals would react in time, or whether this interface could be grown. Other faces, endings or oxygen contents can give very different values."], "substrate": {"formula": "ZrOS", "space_group": "P2_13", "lattice_lengths_A": [5.708, 5.708, 5.708], "face": "(100)", "cells_in_the_ending": 1, "outer_planes_before_relaxing": "Zr, OS at 0.5 Å, OS at 1.5 Å, Zr at 2.0 Å", "on_the_relaxed_bare_face": "each element's outermost atom lies at a depth of 0.0 Å for O, 0.1 Å for S and 0.2 Å for Zr", "hse06_gap_eV": 3.48, "r2scan_rvv10_gap_without_spin_orbit_coupling_eV": 2.82, "spin_orbit_coupling_included": true, "bare_ionisation_energy_eV": 5.62, "bare_electron_affinity_eV": 2.14}, "film": {"formula": "PtGe", "space_group": "Pnma", "lattice_lengths_A": [5.757, 3.713, 6.092], "face": "(001)", "cells_in_the_ending": 1, "outer_planes_before_relaxing": "Ge, Pt at 0.6 Å, Pt at 1.3 Å, Ge at 2.0 Å", "on_the_relaxed_bare_face": "each element's outermost atom lies at a depth of 0.0 Å for Ge and 1.0 Å for Pt", "note": "The lattice lengths are the unstrained crystal's, and the bare levels the strained film's.", "bare_work_function_eV": 4.77}, "fit": "3 cells of PtGe(001) on 2 of ZrOS(100), with [100] along [010], in 65.2 Å² and 132 atoms; the film is strained by +2.5% and −0.9% in the plane and −0.8% along its normal", "values": {"electron_barrier_eV": 1.14, "hole_barrier_eV": 2.34, "work_of_separation_J_per_m2": 1.66, "shortest_distance_across_A": 1.89, "interface_dipole_eV": 1.49}, "standard_errors": {}, "definitions": {"electron_barrier_eV": "The substrate's conduction edge less the Fermi level.", "hole_barrier_eV": "The Fermi level less the substrate's valence edge.", "work_of_separation_J_per_m2": "The energy to part the interface into two relaxed slabs, with the film still strained.", "shortest_distance_across_A": "The shortest distance between an atom of the substrate and one of the film.", "interface_dipole_eV": "How far joining raises the film's levels against the substrate's, from where a common vacuum level puts them."}, "search": ["the learned potential PET-MAD, with D3's dispersion, relaxed 96 placings of 3 pairs of endings, and has a work of separation of 1.74 J/m² for this one", "ZrOS ends, before relaxing and in one cell of its face, in Zr, OS at 0.5 Å, OS at 1.5 Å, Zr at 2.0 Å", "PtGe ends, before relaxing and in one cell of its face, in Ge, Pt at 0.6 Å, Pt at 1.3 Å, Ge at 2.0 Å"], "other_endings": ["in the same DFT with ZrOS ending in OS, Zr at 0.5 Å, Zr at 1.4 Å, OS at 1.9 Å, which ranks 0.17 J/m² behind: electron barrier 1.08 eV, hole barrier 2.40 eV, dipole +0.27 eV and work of separation 1.37 J/m², with a bare ionisation energy of 6.90 eV for ZrOS and Ge–O nearest across (its joined cell's furthest atom, of Pt, moved 0.85 Å)", "in the same DFT with ZrOS ending in S, O at 1.0 Å, Zr at 1.5 Å, Zr at 2.3 Å, which ranks 0.50 J/m² behind: electron barrier 1.18 eV, hole barrier 2.30 eV, dipole −0.65 eV and work of separation 1.04 J/m², with a bare ionisation energy of 7.72 eV for ZrOS and Pt–S nearest across (its joined cell's furthest atom, of Ge, moved 0.54 Å)"], "bonding": "shortest distance across 1.89 Å (Ge–O, the film's atom first); contacts within 1.17 times their covalent radii and 0.7 Å of both atoms' shortest: Ge–O 3.1 per nm² at 1.89–1.92 Å, Pt–S 1.5 per nm² at 2.47 Å, Ge–S 1.5 per nm² at 2.49 Å, Pt–Zr 6.1 per nm² at 2.75–3.04 Å, Ge–Zr 1.5 per nm² at 3.41 Å", "structure": {"cell_A": [[5.708, 0.0, 0.0], [0.0, 11.416, 0.0], [0.0, 0.0, 44.8]], "symbols": "Zr O S S O Zr Zr O S S O Zr Zr O S S O Zr Zr O S S O Zr Zr O S S O Zr Zr O S S O Zr Zr O S S O Zr Zr O S S O Zr Zr O S S O Zr Zr O S S O Zr Zr O S S O Zr Zr O S S O Zr Zr O S S O Zr Zr O S S O Zr Ge Pt Pt Ge Ge Pt Pt Ge Ge Pt Pt Ge Ge Pt Pt Ge Ge Pt Pt Ge Ge Pt Pt Ge Ge Pt Pt Ge Ge Pt Pt Ge Ge Pt Pt Ge Ge Pt Pt Ge Ge Pt Pt Ge Ge Pt Pt Ge", "substrate_atoms": 84, "positions_from_the_learned_potential_A": [[4.85, 1.41, 7.11], [0.84, 0.58, 6.94], [3.43, 5.13, 7.04], [0.43, 3.29, 8.05], [3.29, 2.33, 8.09], [1.88, 0.96, 8.58], [3.89, 3.85, 9.36], [2.34, 5.13, 9.88], [5.21, 0.5, 9.81], [2.39, 2.36, 10.9], [5.17, 3.42, 10.95], [1.05, 4.66, 11.42], [4.69, 1.83, 12.21], [0.54, 0.54, 12.69], [3.33, 5.24, 12.76], [0.47, 3.33, 13.7], [3.39, 2.31, 13.77], [1.83, 1.02, 14.25], [3.88, 3.88, 15.06], [2.31, 5.17, 15.55], [5.24, 0.47, 15.61], [2.38, 2.38, 16.56], [5.17, 3.39, 16.63], [1.02, 4.69, 17.11], [4.69, 1.83, 17.92], [0.54, 0.54, 18.4], [3.33, 5.24, 18.47], [0.47, 3.33, 19.41], [3.39, 2.31, 19.48], [1.83, 1.02, 19.96], [3.89, 3.88, 20.72], [2.31, 5.14, 21.18], [5.25, 0.45, 21.35], [2.4, 2.33, 22.3], [5.18, 3.37, 22.27], [1.02, 4.68, 22.71], [4.74, 1.87, 23.59], [0.55, 0.53, 24.14], [3.25, 5.21, 23.99], [0.57, 3.47, 25.02], [3.55, 2.51, 25.19], [1.87, 1.39, 25.46], [4.85, 7.12, 7.11], [0.84, 6.28, 6.94], [3.43, 10.84, 7.04], [0.43, 9.0, 8.05], [3.29, 8.04, 8.09], [1.88, 6.67, 8.58], [3.89, 9.56, 9.36], [2.34, 10.84, 9.88], [5.21, 6.21, 9.81], [2.39, 8.07, 10.9], [5.17, 9.12, 10.95], [1.05, 10.37, 11.42], [4.69, 7.54, 12.21], [0.54, 6.25, 12.69], [3.33, 10.94, 12.76], [0.47, 9.03, 13.7], [3.39, 8.02, 13.77], [1.83, 6.73, 14.25], [3.88, 9.58, 15.06], [2.31, 10.88, 15.55], [5.24, 6.18, 15.61], [2.38, 8.09, 16.56], [5.17, 9.1, 16.63], [1.02, 10.39, 17.11], [4.69, 7.54, 17.92], [0.54, 6.25, 18.4], [3.33, 10.94, 18.47], [0.47, 9.03, 19.41], [3.39, 8.02, 19.48], [1.83, 6.73, 19.96], [3.89, 9.59, 20.75], [2.35, 10.88, 21.33], [5.22, 6.21, 21.28], [2.38, 8.11, 22.31], [5.15, 9.14, 22.39], [1.03, 10.37, 22.84], [4.64, 7.51, 23.59], [0.41, 6.17, 24.05], [3.45, 10.98, 24.6], [0.7, 8.87, 25.11], [3.59, 7.66, 25.39], [1.82, 6.55, 25.45], [1.96, 1.51, 37.86], [0.33, 11.02, 37.1], [3.13, 11.02, 36.67], [4.82, 1.51, 36.07], [1.38, 11.02, 34.85], [3.1, 1.51, 34.24], [0.24, 1.5, 33.6], [4.19, 11.03, 32.98], [2.0, 1.52, 31.84], [0.28, 11.02, 31.25], [3.13, 11.04, 30.63], [4.79, 1.51, 30.01], [1.38, 10.97, 28.83], [2.97, 1.44, 28.19], [0.14, 1.42, 27.69], [4.22, 10.99, 26.9], [1.96, 9.12, 37.86], [0.33, 7.22, 37.1], [3.13, 7.22, 36.67], [4.82, 9.12, 36.07], [1.38, 7.21, 34.85], [3.1, 9.12, 34.24], [0.24, 9.11, 33.6], [4.19, 7.22, 32.98], [2.02, 9.13, 31.86], [0.3, 7.17, 31.19], [3.17, 7.24, 30.64], [5.02, 9.12, 29.92], [1.5, 7.25, 28.82], [3.16, 9.16, 28.34], [0.31, 9.09, 27.53], [4.28, 7.32, 27.09], [1.96, 5.32, 37.86], [0.33, 3.41, 37.1], [3.13, 3.41, 36.67], [4.82, 5.32, 36.07], [1.38, 3.41, 34.85], [3.1, 5.32, 34.24], [0.24, 5.3, 33.6], [4.19, 3.42, 32.98], [2.02, 5.31, 31.84], [0.24, 3.43, 31.22], [3.07, 3.41, 30.52], [4.74, 5.29, 29.93], [1.31, 3.43, 28.73], [3.03, 5.23, 27.87], [0.22, 5.5, 27.66], [4.32, 3.26, 26.79]], "relaxed_positions_A": [[4.85, 1.41, 7.11], [0.84, 0.58, 6.94], [3.43, 5.13, 7.04], [0.43, 3.29, 8.05], [3.29, 2.33, 8.09], [1.88, 0.96, 8.58], [3.89, 3.85, 9.36], [2.34, 5.13, 9.88], [5.21, 0.5, 9.81], [2.39, 2.36, 10.9], [5.17, 3.42, 10.95], [1.05, 4.66, 11.42], [4.69, 1.83, 12.21], [0.54, 0.54, 12.69], [3.33, 5.24, 12.76], [0.47, 3.33, 13.7], [3.39, 2.31, 13.77], [1.83, 1.02, 14.25], [3.88, 3.88, 15.06], [2.31, 5.17, 15.55], [5.24, 0.47, 15.61], [2.38, 2.38, 16.56], [5.17, 3.39, 16.63], [1.02, 4.69, 17.11], [4.69, 1.83, 17.92], [0.54, 0.54, 18.4], [3.33, 5.24, 18.47], [0.47, 3.33, 19.41], [3.39, 2.31, 19.48], [1.83, 1.02, 19.96], [3.88, 3.88, 20.76], [2.31, 5.15, 21.17], [5.25, 0.46, 21.35], [2.4, 2.35, 22.28], [5.18, 3.38, 22.28], [1.03, 4.69, 22.73], [4.73, 1.89, 23.64], [0.54, 0.54, 24.14], [3.25, 5.21, 24.01], [0.6, 3.47, 25.0], [3.53, 2.48, 25.24], [1.83, 1.36, 25.51], [4.85, 7.12, 7.11], [0.84, 6.28, 6.94], [3.43, 10.84, 7.04], [0.43, 9.0, 8.05], [3.29, 8.04, 8.09], [1.88, 6.67, 8.58], [3.89, 9.56, 9.36], [2.34, 10.84, 9.88], [5.21, 6.21, 9.81], [2.39, 8.07, 10.9], [5.17, 9.12, 10.95], [1.05, 10.37, 11.42], [4.69, 7.54, 12.21], [0.54, 6.25, 12.69], [3.33, 10.94, 12.76], [0.47, 9.03, 13.7], [3.39, 8.02, 13.77], [1.83, 6.73, 14.25], [3.88, 9.58, 15.06], [2.31, 10.88, 15.55], [5.24, 6.18, 15.61], [2.38, 8.09, 16.56], [5.17, 9.1, 16.63], [1.02, 10.39, 17.11], [4.69, 7.54, 17.92], [0.54, 6.25, 18.4], [3.33, 10.94, 18.47], [0.47, 9.03, 19.41], [3.39, 8.02, 19.48], [1.83, 6.73, 19.96], [3.89, 9.58, 20.79], [2.34, 10.88, 21.32], [5.22, 6.21, 21.27], [2.38, 8.11, 22.3], [5.16, 9.14, 22.4], [1.03, 10.39, 22.87], [4.64, 7.51, 23.63], [0.41, 6.18, 24.06], [3.41, 10.98, 24.55], [0.68, 8.88, 25.12], [3.58, 7.65, 25.41], [1.8, 6.58, 25.48], [1.93, 1.46, 37.89], [0.3, 10.97, 37.13], [3.09, 10.97, 36.7], [4.78, 1.46, 36.1], [1.35, 10.96, 34.88], [3.06, 1.46, 34.28], [0.2, 1.44, 33.63], [4.16, 10.97, 33.01], [1.95, 1.48, 31.88], [0.21, 10.95, 31.27], [3.06, 11.0, 30.65], [4.77, 1.46, 30.02], [1.32, 10.93, 28.83], [2.94, 1.42, 28.24], [0.1, 1.37, 27.65], [4.16, 10.99, 26.93], [1.93, 9.07, 37.89], [0.3, 7.16, 37.13], [3.09, 7.17, 36.7], [4.78, 9.07, 36.1], [1.35, 7.16, 34.88], [3.06, 9.07, 34.28], [0.2, 9.05, 33.63], [4.16, 7.17, 33.01], [1.97, 9.08, 31.9], [0.2, 7.1, 31.19], [3.09, 7.21, 30.65], [4.93, 9.07, 29.94], [1.45, 7.22, 28.82], [3.1, 9.14, 28.32], [0.26, 9.05, 27.55], [4.25, 7.27, 27.13], [1.93, 5.26, 37.89], [0.3, 3.36, 37.13], [3.09, 3.36, 36.7], [4.78, 5.26, 36.1], [1.35, 3.35, 34.88], [3.06, 5.26, 34.28], [0.2, 5.25, 33.63], [4.16, 3.36, 33.01], [1.98, 5.26, 31.86], [0.15, 3.37, 31.25], [2.99, 3.35, 30.54], [4.69, 5.22, 29.93], [1.24, 3.41, 28.74], [3.03, 5.19, 27.9], [0.2, 5.48, 27.62], [4.22, 3.17, 26.89]], "largest_force_eV_per_A": 0.048}, "run_times": ["structure search with the learned potential PET-MAD and D3 (132 atoms): 441 s on 16 vCPUs (AMD EPYC).", "r²SCAN+rVV10 potentials and edges of a bulk crystal in our DFT code (12 atoms): 5 s on 16 vCPUs (AMD EPYC).", "HSE06 band edges of a bulk crystal in our DFT code (12 atoms): 12 s on 16 vCPUs (AMD EPYC).", "r²SCAN+rVV10 relaxation of a slab in our DFT code, 7 runs (48 to 132 atoms): 83 to 869 s each on 16 vCPUs (AMD EPYC, Intel Xeon).", "r²SCAN+rVV10 single point of a slab in our DFT code, 3 runs (132 atoms): 178 to 212 s each on 60 vCPUs (Intel Xeon).", "r²SCAN+rVV10 single point of a slab in our DFT code, 4 runs (48 to 84 atoms): 55 to 132 s each on 16 vCPUs (AMD EPYC, Intel Xeon)."]}